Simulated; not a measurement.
{"formula": "FrLiCdS2", "space_group": "I-4m2", "property": "effective masses", "method": {"name": "r²SCAN+rVV10 without spin–orbit coupling or phonons, as the bare bands' conductivity masses, averaged over each edge's carriers at 300 K", "program": "The DFT code and BoltzTraP2 26.3.1", "known_error": "In our tests against HSE06 with spin–orbit coupling, r²SCAN's mean masses were 8% off for the electrons of 12 semiconductors and 13% off for the holes of nine, which were mostly too light."}, "notes": ["A carrier's mass is the harmonic mean over directions.", "The distance to the next band is the least at one k-point, among the states within 0.1 eV of the edge.", "Spin–orbit coupling on its heavy atoms can change the masses markedly.", "The remaining notes are on the crystal's structure and ground state.", "Nearly all the compounds of Fr from which the hull is built are copies of like elements' compounds, so a missing competing phase is likelier than usual.", "The gap in r²SCAN+rVV10 is typically 20 to 30% too narrow, by our tests."], "structure": {"cell": {"a": 4.254, "c": 14.328}, "sites": [["Fr", "2a", 0, 0, 0], ["Li", "2c", 0, 0.5, 0.25], ["Cd", "2d", 0, 0.5, 0.75], ["S", "4e", 0, 0, 0.3475]], "relaxed_in": "r²SCAN+rVV10", "starting_structure": "a guess, made by putting other elements into another crystal's structure, with its cell estimated from like compounds, by learned potentials and a fit to DFT's volumes"}, "values": {"electron_mass_mₑ": 0.24, "electron_masses_by_direction_mₑ": {"in the ab plane": 0.23, "along c": 0.27}, "electron_density_of_states_mass_mₑ": 0.24, "effective_density_of_conduction_states_at_300_K_per_cm3": 2.9e+18, "conduction_bottom_at": "Γ", "distance_to_the_next_conduction_band_eV": 1.57, "hole_mass_mₑ": 1.4, "hole_masses_by_direction_mₑ": {"in the ab plane": 1.9, "along c": 0.92}, "hole_density_of_states_mass_mₑ": 1.4, "effective_density_of_valence_states_at_300_K_per_cm3": 4.3e+19, "valence_top_at": "Γ", "distance_to_the_next_valence_band_eV": 0.02}, "ground_state": {"method": "r²SCAN+rVV10", "program": "dft", "energy_above_hull_meV_per_atom": 0, "magnetic_order": "none"}, "run_times": {"this_property": ["r²SCAN+rVV10 single point with band energies, 4 runs (5 atoms, 64 k-points): from 19 s (bands at 54 k-points) to 42 s (bands at 127 k-points) on 4 vCPUs (Intel Xeon), summing to 2.0 min.", "r²SCAN+rVV10 single point with band energies, 2 runs (5 atoms, 64 k-points, bands at 320 k-points): 6 to 18 s each on 16 vCPUs.", "BoltzTraP2, band interpolation and Boltzmann transport (5 atoms, 4 bands, 297 irreducible k-points): 15 s on 4 vCPUs (AMD EPYC).", "Together these used 15 vCPU-minutes."]}}